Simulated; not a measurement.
{"series": "Ordered monolayers: R = dodecyl; bare Cu(110); 5.58 molecules per nm²", "what_changes": "the head", "about": "These values are gathered from the members' own records, and the series may have further members that aren't given here. A pair of members is compared in the methods that have both. The methods disagree on it if two put it in opposite orders, each by more than any stated margin, and it's otherwise too close to tell if one is within that margin. Signs are counted likewise. A percentage is null where the mean size is within the margin. Agreement between methods doesn't show that they're right.", "quantities": [{"quantity": "the energy of the equation, per molecule, in eV", "methods_and_checks": ["Plane-wave PAW DFT in VASP 6.6.1, at 0 K with no vibrations. rev-vdW-DF2 relaxed the structures, and r²SCAN+rVV10, optB88-vdW and BEEF-vdW are single points on those. This slab is thin: in single points with six more planes, two layers bound about 0.05 eV (2 to 5%) more weakly, and their changes of work function were up to 0.1 eV more negative, which is a third of the smaller. These calculations missed our marks against measured monolayers, as their changes of work function are off by 69 to 87%, mostly too negative, and their energies are unchecked. A second, harder search of 55 random layers found a packing over 0.1 eV lower for 3 of them, by up to 0.3 eV (16%). It moved their changes of work function, which depend strongly on the packing, by about 0.14 eV (12%) on average, and by up to 1.6 eV."], "members": [{"member": "R–COOH → RCOO* + ½ H₂", "rev-vdW-DF2": -2.02, "r²SCAN+rVV10": -2.34, "optB88-vdW": -2.55, "BEEF-vdW": -1.41}, {"member": "R–SH → RS* + ½ H₂", "rev-vdW-DF2": -2.41, "r²SCAN+rVV10": -2.65, "optB88-vdW": -2.82, "BEEF-vdW": -1.81}], "agreement": {"margin": 0.1, "all methods": {"on_each_member's_sign": {"agree": 2, "disagree": 0}, "on_each_pair's_order": {"agree": 1, "disagree": 0}}, "r²SCAN+rVV10 against rev-vdW-DF2": {"on_each_member's_sign": {"agree": 2, "disagree": 0}, "on_each_pair's_order": {"agree": 1, "disagree": 0}, "mean_difference": -0.28, "mean_absolute_difference_as_percent_of_the_mean_size": 12.6, "mean_absolute_difference_in_changes_between_members_as_percent_of_their_mean_size": 20.5}, "optB88-vdW against rev-vdW-DF2": {"on_each_member's_sign": {"agree": 2, "disagree": 0}, "on_each_pair's_order": {"agree": 1, "disagree": 0}, "mean_difference": -0.47, "mean_absolute_difference_as_percent_of_the_mean_size": 21.2, "mean_absolute_difference_in_changes_between_members_as_percent_of_their_mean_size": 30.8}, "BEEF-vdW against rev-vdW-DF2": {"on_each_member's_sign": {"agree": 2, "disagree": 0}, "on_each_pair's_order": {"agree": 1, "disagree": 0}, "mean_difference": 0.605, "mean_absolute_difference_as_percent_of_the_mean_size": 27.3, "mean_absolute_difference_in_changes_between_members_as_percent_of_their_mean_size": 2.6}}}, {"quantity": "the change of work function, in eV", "methods_and_checks": ["Plane-wave PAW DFT in VASP 6.6.1, at 0 K with no vibrations. rev-vdW-DF2 relaxed the structures, and r²SCAN+rVV10, optB88-vdW and BEEF-vdW are single points on those. This slab is thin: in single points with six more planes, two layers bound about 0.05 eV (2 to 5%) more weakly, and their changes of work function were up to 0.1 eV more negative, which is a third of the smaller. These calculations missed our marks against measured monolayers, as their changes of work function are off by 69 to 87%, mostly too negative, and their energies are unchecked. A second, harder search of 55 random layers found a packing over 0.1 eV lower for 3 of them, by up to 0.3 eV (16%). It moved their changes of work function, which depend strongly on the packing, by about 0.14 eV (12%) on average, and by up to 1.6 eV."], "members": [{"member": "R–COOH → RCOO* + ½ H₂", "rev-vdW-DF2": -0.12, "r²SCAN+rVV10": -0.05, "optB88-vdW": -0.08, "BEEF-vdW": 0.1}, {"member": "R–SH → RS* + ½ H₂", "rev-vdW-DF2": -0.73, "r²SCAN+rVV10": -0.66, "optB88-vdW": -0.7, "BEEF-vdW": -0.53}], "agreement": {"margin": 0.3, "all methods": {"on_each_member's_sign": {"agree": 1, "disagree": 0, "too_close_to_tell": 1}, "on_each_pair's_order": {"agree": 1, "disagree": 0}}, "r²SCAN+rVV10 against rev-vdW-DF2": {"on_each_member's_sign": {"agree": 1, "disagree": 0, "too_close_to_tell": 1}, "on_each_pair's_order": {"agree": 1, "disagree": 0}, "mean_difference": 0.07, "mean_absolute_difference_as_percent_of_the_mean_size": 16.5, "mean_absolute_difference_in_changes_between_members_as_percent_of_their_mean_size": 0.0}, "optB88-vdW against rev-vdW-DF2": {"on_each_member's_sign": {"agree": 1, "disagree": 0, "too_close_to_tell": 1}, "on_each_pair's_order": {"agree": 1, "disagree": 0}, "mean_difference": 0.035, "mean_absolute_difference_as_percent_of_the_mean_size": 8.2, "mean_absolute_difference_in_changes_between_members_as_percent_of_their_mean_size": 1.6}, "BEEF-vdW against rev-vdW-DF2": {"on_each_member's_sign": {"agree": 1, "disagree": 0, "too_close_to_tell": 1}, "on_each_pair's_order": {"agree": 1, "disagree": 0}, "mean_difference": 0.21, "mean_absolute_difference_as_percent_of_the_mean_size": 49.4, "mean_absolute_difference_in_changes_between_members_as_percent_of_their_mean_size": 3.3}}}]}